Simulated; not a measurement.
{"subject": "Diffusion of Zn in place of Al, with one Al vacancy, along the Σ5 (310)[001] symmetric tilt boundary of Al3Sc (L12)", "series": ["Vacancies, alone or with a guest, diffusing along the Σ5 (310)[001] symmetric tilt boundary of Al3Sc (L12), in which the moving element changes", "Diffusion of Zn in place of Al, with one Al vacancy, along grain boundaries of Al3Sc (L12), in which the boundary changes"], "method": "Plane-wave PAW r²SCAN, at a cutoff of 360 eV, with no spin–orbit coupling, zero-point energy, tunnelling or entropy. The periodic cell has 176 sites and one defect, 8.2 Å from its images. Its size is fixed, as are the atoms at its second boundary, 14.6 Å away. The perfect crystal's cell has 108 sites, and meshes that are about as dense. A learned potential proposed the defect's forms and the hops between them, some of several atoms at once, within about 4.5 Å of the boundary. An optimiser of ours then relaxed on r²SCAN's forces the forms that might be lowest, and the forms and saddles of the lowest routes, aiming at 0.03 eV/Å, on 4 k-points and with a Gaussian smearing of 0.25 eV. Those runs had no spin. It passed by those of the host's hops that the potential, corrected by the case's DFT results, put about 0.3 eV or more under their route's top. Hops in which atoms pass from site to site in a ring round the cell, or that take an antisite about half its width from the rest of the defect, were left out. Each relaxed hop was traced from end to end, in steps that move no atom by more than about 1 Å, so a short one may have no points but its ends and its top. No frequencies were calculated. Each energy is a single point on 19 k-points, with a search for lower electronic states, extrapolated from a smearing of 0.15 eV. There the program solves a few k-points and interpolates to the rest, and the search's trials take a coarser mesh. The other methods are such single points on r²SCAN's deciding structures, on 19 k-points, scaled to their own volume of Al3Sc: PBEsol (300 eV, lengths × 0.9961) and RPBE (300 eV, lengths × 1.0128). Lengths, charges and moments are r²SCAN's. A route is a chain of hops that carries Zn on without end, at least partly along the named direction, and its migration barrier is its highest point over that defect's lowest form. A guest and its vacancy or extra atom travel together, within about half the cell's width, so routes on which they part are left out. Of the host's atoms only Al was sent from site to site, so forms and routes with antisites weren't sought, though any that turned up count. They could raise or lower the barrier. Each migration barrier counts from the lowest state in its own cell, so where the boundary binds the mover it can have a higher one than the crystal and still carry more.", "known_errors": "In random cases without a gap, a second search, twice as hard and on another potential, changed the easiest direction's value by 0.03 eV on average (2% of the mean value), and by over 0.1 eV in 4 of 32, and the other direction's by 0.02 eV on average (1% of the mean value), and by over 0.1 eV in 3 of 32. In tests, mostly of metals' grain boundaries, a new search in a cell of about twice the area changed the easiest direction's value by 0.15 eV on average (8% of the mean value), and by over 0.1 eV in 7 of 12, and the other direction's by 0.13 eV on average (6% of the mean value), and by over 0.1 eV in 3 of 11. One ordered boundary or interface at 0 K isn't a real one, which is more disordered and has many routes. ", "lab_check": "Too few measurements could be compared to pass or fail our migration barriers in conducting compounds. The mean error of r²SCAN was 1.56 eV for 3 loosely measured activation energies of guests in films of TiN (205% of their size, with all of ours too high). Such measurements disagree widely, and a film may have open gaps between its grains.", "clean_boundary": {"method": "r²SCAN", "crystal": "L12", "sigma": 5, "disorientation_deg": 36.87, "energy_J_m2": 0.948, "excess_volume_A": 0.36, "work_of_separation_J_m2": 2.34, "roomiest_hole_radius_A": 2.33, "roomiest_hole_radius_in_the_bulk_A": 2.04, "repeat_in_coincidence_cells": 1, "found_by": "A search of 14,203 trials on interatomic potentials, ranked by the learned PET-MAD, varied the grains' slide, the boundary's number of atoms and its repeat, at the crystal's composition. r²SCAN relaxed the lowest candidates, and this is the lowest of those that ended soundly, or the simplest that ties with it."}, "in_the_perfect_crystal": [{"defect": "Zn in place of Al, with one Al vacancy", "searched": {"PET-MAD": {"starts": 30, "forms": 11, "paths": 33}, "r²SCAN": {"forms": 11, "paths": 8, "further_tops_looked_at": 7}}, "forms": [{"form": "A", "Zn": {"neighbours_A": {"Al": [2.86, 2.87, 2.87, 2.87, 2.87, 2.87, 2.88, 2.88], "Sc": [2.9, 2.9, 2.9, 2.91]}, "next_atom_beyond_those_A": 4.08, "Voronoi_volume_A3": 16.9, "from_the_nearest_Al_site_A": 0.0, "Bader_charge_e": -0.78}, "emptiest_Al_site_before_it_was_emptied": {"neighbours_A": {"Sc": [2.89, 2.89, 2.89, 2.89], "Al": [2.89, 2.89, 2.89, 2.89, 2.89, 2.89, 2.89, 2.89]}, "next_atom_beyond_those_A": 4.09, "Voronoi_volume_A3": 17.1}, "nearest_atom_to_that_site_now_A": 2.86, "Zn_to_that_A": 7.64, "over_the_lowest_form_eV": {"r²SCAN": 0.0}}, {"form": "B", "Zn": {"neighbours_A": {"Al": [2.86, 2.87, 2.87, 2.88, 2.88, 2.88, 2.88, 2.88], "Sc": [2.9, 2.9, 2.9, 2.9]}, "next_atom_beyond_those_A": 4.08, "Voronoi_volume_A3": 16.9, "from_the_nearest_Al_site_A": 0.01, "Bader_charge_e": -0.78}, "emptiest_Al_site_before_it_was_emptied": {"neighbours_A": {"Sc": [2.89, 2.89, 2.89, 2.89], "Al": [2.89, 2.89, 2.89, 2.89, 2.89, 2.89, 2.89, 2.89]}, "next_atom_beyond_those_A": 4.09, "Voronoi_volume_A3": 17.1}, "nearest_atom_to_that_site_now_A": 2.86, "Zn_to_that_A": 7.64, "over_the_lowest_form_eV": {"r²SCAN": 0.0}}, {"form": "C", "Zn": {"neighbours_A": {"Al": [2.86, 2.87, 2.87, 2.87, 2.88, 2.88, 2.89, 2.9], "Sc": [2.89, 2.9, 2.9, 2.9]}, "next_atom_beyond_those_A": 4.08, "Voronoi_volume_A3": 16.9, "from_the_nearest_Al_site_A": 0.01, "Bader_charge_e": -0.78}, "emptiest_Al_site_before_it_was_emptied": {"neighbours_A": {"Sc": [2.89, 2.89, 2.89, 2.89], "Al": [2.89, 2.89, 2.89, 2.89, 2.89, 2.89, 2.89, 2.89]}, "next_atom_beyond_those_A": 4.09, "Voronoi_volume_A3": 17.1}, "nearest_atom_to_that_site_now_A": 2.86, "Zn_to_that_A": 6.46, "over_the_lowest_form_eV": {"r²SCAN": 0.02}}, {"form": "D", "Zn": {"neighbours_A": {"Al": [2.84, 2.85, 2.85, 2.85, 2.89, 2.89, 2.89, 2.89], "Sc": [2.89, 2.9, 2.9, 2.9]}, "next_atom_beyond_those_A": 4.03, "Voronoi_volume_A3": 16.8, "from_the_nearest_Al_site_A": 0.04, "Bader_charge_e": -0.78}, "emptiest_Al_site_before_it_was_emptied": {"neighbours_A": {"Sc": [2.89, 2.89, 2.89, 2.89], "Al": [2.89, 2.89, 2.89, 2.89, 2.89, 2.89, 2.89, 2.89]}, "next_atom_beyond_those_A": 4.09, "Voronoi_volume_A3": 17.1}, "nearest_atom_to_that_site_now_A": 2.86, "Zn_to_that_A": 4.12, "over_the_lowest_form_eV": {"r²SCAN": 0.02}}, {"form": "E", "Zn": {"neighbours_A": {"Al": [2.86, 2.87, 2.87, 2.87, 2.87, 2.87, 2.87, 2.89], "Sc": [2.89, 2.9, 2.9, 2.9]}, "next_atom_beyond_those_A": 4.08, "Voronoi_volume_A3": 16.9, "from_the_nearest_Al_site_A": 0.0, "Bader_charge_e": -0.78}, "emptiest_Al_site_before_it_was_emptied": {"neighbours_A": {"Sc": [2.89, 2.89, 2.89, 2.89], "Al": [2.89, 2.89, 2.89, 2.89, 2.89, 2.89, 2.89, 2.89]}, "next_atom_beyond_those_A": 4.09, "Voronoi_volume_A3": 17.1}, "nearest_atom_to_that_site_now_A": 2.86, "Zn_to_that_A": 5.0, "over_the_lowest_form_eV": {"r²SCAN": 0.02}}, {"form": "F", "Zn": {"neighbours_A": {"Al": [2.84, 2.84, 2.85, 2.87, 2.87, 2.87, 2.88], "Sc": [2.89, 2.89, 2.9, 2.9]}, "next_atom_beyond_those_A": 4.07, "Voronoi_volume_A3": 18.1, "from_the_nearest_Al_site_A": 0.0, "Bader_charge_e": -0.79}, "emptiest_Al_site_before_it_was_emptied": {"neighbours_A": {"Sc": [2.89, 2.89, 2.89, 2.89], "Al": [2.89, 2.89, 2.89, 2.89, 2.89, 2.89, 2.89, 2.89]}, "next_atom_beyond_those_A": 4.09, "Voronoi_volume_A3": 17.1}, "nearest_atom_to_that_site_now_A": 2.84, "Zn_to_that_A": 2.89, "over_the_lowest_form_eV": {"r²SCAN": 0.04}}], "main_hops": [{"hop": 1, "between_forms": ["F", "F"], "atoms_that_move_A": [["Zn", 2.88]], "Zn_at_the_top": {"neighbours_A": {"Al": [2.49, 2.49, 2.95, 2.95], "Sc": [2.75, 2.75]}, "next_atom_beyond_those_A": 3.44, "Voronoi_volume_A3": 21.3, "Bader_charge_e": -0.88}, "top_over_its_two_ends_eV": {"r²SCAN": [0.85, 0.85]}, "top_over_the_lowest_form_eV": {"r²SCAN": 0.9}}, {"hop": 2, "between_forms": ["C", "A"], "atoms_that_move_A": [["Al", 2.83]], "Al_at_the_top": {"neighbours_A": {"Al": [2.54, 2.54, 2.94, 2.95], "Sc": [2.78, 2.78]}, "next_atom_beyond_those_A": 3.44, "Voronoi_volume_A3": 21.6, "Bader_charge_e": -0.72}, "top_over_its_two_ends_eV": {"r²SCAN": [1.03, 1.05]}, "top_over_the_lowest_form_eV": {"r²SCAN": 1.05}}, {"hop": 3, "between_forms": ["D", "C"], "atoms_that_move_A": [["Al", 2.83]], "Al_at_the_top": {"neighbours_A": {"Al": [2.54, 2.54, 2.94, 2.95], "Sc": [2.77, 2.77]}, "next_atom_beyond_those_A": 3.44, "Voronoi_volume_A3": 21.6, "Bader_charge_e": -0.73}, "top_over_its_two_ends_eV": {"r²SCAN": [1.04, 1.04]}, "top_over_the_lowest_form_eV": {"r²SCAN": 1.06}}, {"hop": 4, "between_forms": ["D", "F"], "atoms_that_move_A": [["Al", 2.84]], "Al_at_the_top": {"neighbours_A": {"Al": [2.53, 2.53, 2.87], "Sc": [2.8, 2.8], "Zn": [2.93]}, "next_atom_beyond_those_A": 3.49, "Voronoi_volume_A3": 21.6, "Bader_charge_e": -0.71}, "top_over_its_two_ends_eV": {"r²SCAN": [1.06, 1.03]}, "top_over_the_lowest_form_eV": {"r²SCAN": 1.07}}, {"hop": 5, "between_forms": ["E", "one that isn't listed"], "atoms_that_move_A": [["Al", 2.83]], "Al_at_the_top": {"neighbours_A": {"Al": [2.54, 2.54, 2.93, 2.94], "Sc": [2.77, 2.78]}, "next_atom_beyond_those_A": 3.45, "Voronoi_volume_A3": 21.6, "Bader_charge_e": -0.73}, "top_over_the_lowest_form_eV": {"r²SCAN": 1.08}}], "lowest_route_in_any_direction": {"hops_in_a_repeat": 16, "repeat_A": 4.09, "highest_hop": 5, "migration_barrier_eV": {"r²SCAN": 1.08, "PBEsol": 1.03, "RPBE": 0.93}}}], "at_the_boundary": [{"defect": "Zn in place of Al, with one Al vacancy", "searched": {"PET-MAD": {"starts": 292, "forms": 278, "paths": 392}, "r²SCAN": {"forms": 43, "paths": 30, "further_tops_looked_at": 4}}, "forms": [{"form": "A", "Zn": {"height_A": 0.33, "neighbours_A": {"Al": [2.58, 2.58, 2.6, 2.7, 2.72, 3.26], "Sc": [2.85, 2.85, 2.92, 2.93]}, "next_atom_beyond_those_A": 3.74, "Voronoi_volume_A3": 16.2, "from_the_nearest_Al_site_A": 0.06}, "emptiest_Al_site_before_it_was_emptied": {"height_A": 0.86, "neighbours_A": {"Al": [2.65, 2.7, 2.72, 2.72, 2.72, 2.76, 2.82, 2.82], "Sc": [3.01, 3.01]}, "next_atom_beyond_those_A": 3.91, "Voronoi_volume_A3": 16.8}, "nearest_atom_to_that_site_now_A": 2.57, "Zn_to_that_A": 5.78, "over_the_lowest_form_eV": {"r²SCAN": 0.0}}, {"form": "B", "Zn": {"height_A": 0.85, "neighbours_A": {"Al": [2.62, 2.65, 2.69, 2.69, 2.71, 2.71, 2.81, 2.82], "Sc": [2.98, 2.98]}, "next_atom_beyond_those_A": 3.9, "Voronoi_volume_A3": 16.4, "from_the_nearest_Al_site_A": 0.02}, "emptiest_Al_site_before_it_was_emptied": {"height_A": 0.86, "neighbours_A": {"Al": [2.65, 2.7, 2.72, 2.72, 2.72, 2.76, 2.82, 2.82], "Sc": [3.01, 3.01]}, "next_atom_beyond_those_A": 3.91, "Voronoi_volume_A3": 16.8}, "nearest_atom_to_that_site_now_A": 2.56, "Zn_to_that_A": 4.08, "over_the_lowest_form_eV": {"r²SCAN": 0.04}}, {"form": "C", "Zn": {"height_A": 0.32, "neighbours_A": {"Al": [2.57, 2.58, 2.58, 2.68, 2.74], "Sc": [2.86, 2.87, 2.93, 2.93]}, "next_atom_beyond_those_A": 3.32, "Voronoi_volume_A3": 16.2, "from_the_nearest_Al_site_A": 0.1}, "emptiest_Al_site_before_it_was_emptied": {"height_A": 0.86, "neighbours_A": {"Al": [2.65, 2.7, 2.72, 2.72, 2.72, 2.76, 2.82, 2.82], "Sc": [3.01, 3.01]}, "next_atom_beyond_those_A": 3.91, "Voronoi_volume_A3": 16.8}, "nearest_atom_to_that_site_now_A": 2.57, "Zn_to_that_A": 4.03, "over_the_lowest_form_eV": {"r²SCAN": 0.06}}, {"form": "D", "Zn": {"height_A": 1.23, "neighbours_A": {"Al": [2.58, 2.58]}, "next_atom_beyond_those_A": 2.85, "Voronoi_volume_A3": 17.4, "from_the_nearest_Al_site_A": 0.03}, "emptiest_Al_site_before_it_was_emptied": {"height_A": 0.86, "neighbours_A": {"Al": [2.65, 2.7, 2.72, 2.72, 2.72, 2.76, 2.82, 2.82], "Sc": [3.01, 3.01]}, "next_atom_beyond_those_A": 3.91, "Voronoi_volume_A3": 16.8}, "nearest_atom_to_that_site_now_A": 2.57, "Zn_to_that_A": 4.96, "over_the_lowest_form_eV": {"r²SCAN": 0.23}}, {"form": "E", "Zn": {"height_A": 1.32, "neighbours_A": {"Al": [2.66, 2.73, 2.78, 2.79, 2.82, 2.84, 2.87], "Sc": [2.89, 2.9]}, "next_atom_beyond_those_A": 3.24, "Voronoi_volume_A3": 18.4, "from_the_nearest_Al_site_A": 0.08}, "emptiest_Al_site_before_it_was_emptied": {"height_A": 0.86, "neighbours_A": {"Al": [2.65, 2.7, 2.72, 2.72, 2.72, 2.76, 2.82, 2.82], "Sc": [3.01, 3.01]}, "next_atom_beyond_those_A": 3.91, "Voronoi_volume_A3": 16.8}, "nearest_atom_to_that_site_now_A": 2.55, "Zn_to_that_A": 2.84, "over_the_lowest_form_eV": {"r²SCAN": 0.23}}, {"form": "F", "Zn": {"height_A": 0.89, "neighbours_A": {"Al": [2.61, 2.64, 2.64, 2.68, 2.72, 2.73, 2.8], "Sc": [3.01, 3.04]}, "next_atom_beyond_those_A": 3.87, "Voronoi_volume_A3": 18.0, "from_the_nearest_Al_site_A": 0.05}, "emptiest_Al_site_before_it_was_emptied": {"height_A": 1.24, "neighbours_A": {"Al": [2.75, 2.75, 2.82, 2.82, 2.92, 2.93, 2.94, 2.94, 3.5], "Sc": [2.9, 2.9, 3.22]}, "next_atom_beyond_those_A": 4.06, "Voronoi_volume_A3": 18.1}, "nearest_atom_to_that_site_now_A": 2.62, "Zn_to_that_A": 2.79, "over_the_lowest_form_eV": {"r²SCAN": 0.65}}, {"form": "G", "Zn": {"height_A": 1.3, "neighbours_A": {"Al": [2.68, 2.68, 2.71, 2.71, 2.86, 2.91, 2.91], "Sc": [2.85, 2.85, 3.2]}, "next_atom_beyond_those_A": 3.56, "Voronoi_volume_A3": 17.7, "from_the_nearest_Al_site_A": 0.1}, "emptiest_Al_site_before_it_was_emptied": {"height_A": 2.5, "neighbours_A": {"Al": [2.72, 2.72, 2.79, 2.79, 2.85, 2.93, 2.96, 2.96, 2.98], "Sc": [2.94, 2.94, 3.11]}, "next_atom_beyond_those_A": 3.97, "Voronoi_volume_A3": 17.0}, "nearest_atom_to_that_site_now_A": 2.38, "Zn_to_that_A": 2.97, "over_the_lowest_form_eV": {"r²SCAN": 1.02}}, {"form": "H", "Zn": {"height_A": 1.9, "neighbours_A": {"Al": [2.55, 2.63, 2.77, 2.78, 2.87, 2.89, 3.0], "Sc": [2.89, 2.93, 3.16, 3.17]}, "next_atom_beyond_those_A": 4.01, "Voronoi_volume_A3": 17.5, "from_the_nearest_Al_site_A": 0.06}, "emptiest_Al_site_before_it_was_emptied": {"height_A": 1.2, "neighbours_A": {"Al": [2.65, 2.65, 2.91, 2.91, 2.91, 2.92, 2.92, 2.93], "Sc": [2.95, 2.95, 3.15, 3.42]}, "next_atom_beyond_those_A": 3.97, "Voronoi_volume_A3": 17.8}, "nearest_atom_to_that_site_now_A": 2.29, "Zn_to_that_A": 2.94, "over_the_lowest_form_eV": {"r²SCAN": 1.14}}, {"form": "I", "Zn": {"height_A": 2.94, "neighbours_A": {"Al": [2.66, 2.67, 2.83, 2.84, 2.84, 2.85, 2.99, 2.99], "Sc": [2.9, 2.9, 3.04, 3.05]}, "next_atom_beyond_those_A": 3.98, "Voronoi_volume_A3": 16.8, "from_the_nearest_Al_site_A": 0.02}, "emptiest_Al_site_before_it_was_emptied": {"height_A": 0.55, "neighbours_A": {"Al": [2.72, 2.74, 2.74, 2.74, 2.75, 2.75, 2.76], "Sc": [2.89, 2.9, 2.9]}, "next_atom_beyond_those_A": 3.92, "Voronoi_volume_A3": 16.5}, "nearest_atom_to_that_site_now_A": 2.58, "Zn_to_that_A": 4.92, "over_the_lowest_form_eV": {"r²SCAN": 1.21}}, {"form": "J", "Zn": {"height_A": 2.93, "neighbours_A": {"Al": [2.69, 2.72, 2.79, 2.79, 2.86, 2.88, 2.91, 2.91], "Sc": [2.91, 2.91, 3.06, 3.06]}, "next_atom_beyond_those_A": 3.96, "Voronoi_volume_A3": 16.7, "from_the_nearest_Al_site_A": 0.02}, "emptiest_Al_site_before_it_was_emptied": {"height_A": 2.92, "neighbours_A": {"Al": [2.72, 2.72, 2.87, 2.87, 2.88, 2.9, 2.91, 2.91], "Sc": [2.91, 2.91, 3.05, 3.05]}, "next_atom_beyond_those_A": 3.95, "Voronoi_volume_A3": 17.1}, "nearest_atom_to_that_site_now_A": 2.4, "Zn_to_that_A": 4.08, "over_the_lowest_form_eV": {"r²SCAN": 1.58}}], "main_hops": [{"hop": 1, "between_forms": ["F", "E"], "atoms_that_move_A": [["Zn", 2.82]], "Zn_at_the_top": {"height_A": 0.78, "neighbours_A": {"Al": [2.49, 2.53, 2.66, 2.71, 3.05], "Sc": [2.98]}, "next_atom_beyond_those_A": 3.25, "Voronoi_volume_A3": 20.7}, "top_over_its_two_ends_eV": {"r²SCAN": [0.31, 0.73]}, "top_over_the_lowest_form_eV": {"r²SCAN": 0.96}}, {"hop": 2, "between_forms": ["F", "one that isn't listed"], "atoms_that_move_A": [["Al", 2.49]], "Al_at_the_top": {"height_A": 0.23, "neighbours_A": {"Zn": [2.55], "Al": [2.71, 2.96, 3.06, 3.13, 3.19], "Sc": [2.82, 2.87]}, "next_atom_beyond_those_A": 3.56, "Voronoi_volume_A3": 21.8}, "top_over_the_lowest_form_eV": {"r²SCAN": 1.11}}, {"hop": 3, "between_forms": ["G", "E"], "atoms_that_move_A": [["Al", 2.3]], "Al_at_the_top": {"height_A": 1.47, "neighbours_A": {"Al": [2.57, 2.61, 2.84, 3.21, 3.25, 3.28], "Zn": [2.61], "Sc": [2.84, 3.28]}, "next_atom_beyond_those_A": 3.77, "Voronoi_volume_A3": 20.8}, "top_over_its_two_ends_eV": {"r²SCAN": [0.14, 0.93]}, "top_over_the_lowest_form_eV": {"r²SCAN": 1.16}}, {"hop": 4, "between_forms": ["H", "D"], "atoms_that_move_A": [["Zn", 2.95], ["Al", 2.51]], "Zn_at_the_top": {"height_A": 1.77, "neighbours_A": {"Al": [2.44, 2.5, 2.63, 2.72, 2.84], "Sc": [2.77, 2.88]}, "next_atom_beyond_those_A": 3.28, "Voronoi_volume_A3": 18.6}, "top_over_its_two_ends_eV": {"r²SCAN": [0.64, 1.55]}, "top_over_the_lowest_form_eV": {"r²SCAN": 1.78}}, {"hop": 5, "between_forms": ["one that isn't listed", "one that isn't listed"], "atoms_that_move_A": [["Al", 2.53]], "Al_at_the_top": {"height_A": 2.69, "neighbours_A": {"Al": [2.54, 2.57, 2.99, 3.03, 3.09], "Sc": [2.74, 2.82], "Zn": [3.2]}, "next_atom_beyond_those_A": 3.66, "Voronoi_volume_A3": 20.6}, "top_over_the_lowest_form_eV": {"r²SCAN": 1.94}}, {"hop": 6, "between_forms": ["I", "J"], "atoms_that_move_A": [["Al", 2.41]], "Al_at_the_top": {"height_A": 1.59, "neighbours_A": {"Al": [2.57, 2.57, 2.92, 2.97, 3.19], "Sc": [2.81, 2.81]}, "next_atom_beyond_those_A": 3.53, "Voronoi_volume_A3": 21.0}, "top_over_its_two_ends_eV": {"r²SCAN": [0.77, 0.4]}, "top_over_the_lowest_form_eV": {"r²SCAN": 1.98}}], "lowest_route_along_[001]": {"hops_in_a_repeat": 6, "repeat_A": {"[001]": 4.09, "[1-30]": 0.0}, "highest_hop": 3, "migration_barrier_eV": {"r²SCAN": 1.16, "PBEsol": 1.01, "RPBE": 0.95}}, "lowest_route_along_[1-30]": {"hops_in_a_repeat": 41, "repeat_A": {"[001]": 0.0, "[1-30]": 12.92}, "highest_hop": 6, "migration_barrier_eV": {"r²SCAN": 1.98, "PBEsol": 1.84, "RPBE": 1.66}}}], "result": {"in the perfect crystal": {"migration_barrier_eV": {"r²SCAN": 1.08, "PBEsol": 1.03, "RPBE": 0.93}}, "along [001]": {"migration_barrier_eV": {"r²SCAN": 1.16, "PBEsol": 1.01, "RPBE": 0.95}}, "along [1-30]": {"migration_barrier_eV": {"r²SCAN": 1.98, "PBEsol": 1.84, "RPBE": 1.66}}, "segregation_energy_eV_negative_if_bound": {"r²SCAN": -1.38, "PBEsol": -1.32, "RPBE": -1.12}, "easiest_top_over_the_lowest_state_in_the_perfect_crystal_eV": {"r²SCAN": -0.22, "PBEsol": -0.31, "RPBE": -0.17}, "easiest_direction_less_the_perfect_crystal_eV": {"r²SCAN": 0.09, "PBEsol": -0.02, "RPBE": 0.02}, "agreement": "In r²SCAN the migration barrier is higher along the boundary. In PBEsol and RPBE the difference is within 0.05 eV of zero. They span 0.11 eV, or 122% of the largest.", "with_the_segregation_energy_counted": {"about": "That difference plus the segregation energy is the change in the activation energy of the flux that this defect carries, while it's dilute and in equilibrium with the perfect crystal. A strongly bound one soon fills its sites, and then gains less. Another defect may carry more.", "easiest_direction_less_the_perfect_crystal_eV": {"r²SCAN": -1.29, "PBEsol": -1.34, "RPBE": -1.11}, "agreement": "The methods agree on the sign. In r²SCAN, PBEsol and RPBE that flux has a lower activation energy along the boundary. They span 0.23 eV, or 17% of the largest."}, "log10_rates": {"about": "The common logarithm of (kT/h) exp(−E/kT), per second, with that migration barrier as E. The prefactor is assumed, and entropies and correlation are left out, so it may be off by a few powers of ten. It's for a defect that is already there.", "at_100_C": {"easiest direction": {"r²SCAN": -2.8, "PBEsol": -0.8, "RPBE": 0.1, "spread": 2.9}, "perfect crystal": {"r²SCAN": -1.7, "PBEsol": -1.0, "RPBE": 0.3, "spread": 2.0}}, "at_400_C": {"easiest direction": {"r²SCAN": 4.5, "PBEsol": 5.6, "RPBE": 6.0, "spread": 1.5}, "perfect crystal": {"r²SCAN": 5.1, "PBEsol": 5.4, "RPBE": 6.2, "spread": 1.1}}}}, "structures": {"of": "Zn in place of Al, with one Al vacancy, at the boundary, relaxed in r²SCAN", "cell_A": [[8.1732, 0.0, 0.0], [4.0866, 12.923, 0.0], [0.0, 0.0, 29.1493]], "boundary_at_z_A": 14.57, "symbols": "Sc Sc Sc Sc Sc Sc Al Al Al Al Al Al Al Al Al Al Al Al Al Al Al Al Al Al Sc Sc Sc Sc Sc Sc Sc Sc Sc Sc Sc Sc Sc Sc Sc Sc Sc Sc Sc Sc Sc Sc Sc Sc Sc Sc Sc Sc Sc Sc Sc Sc Sc Sc Sc Sc Sc Sc Al Al Al Al Al Al Al Al Al Al Al Al Al Al Al Al Al Al Al Al Al Al Al Al Al Al Al Al Al Al Al Al Al Al Al Al Al Al Al Al Al Al Al Al Al Al Al Al Al Al Al Al Al Al Al Al Al Al Al Al Al Al Al Al Al Al Al Al Al Al Al Al Al Al Al Al Al Al Al Al Al Al Al Al Al Al Al Al Al Al Al Al Al Al Al Al Al Al Al Al Al Al Al Al Al Al Al Al Al Al Al Al Zn", "lowest_form_A": [[3.06, 11.27, 1.95], [1.02, 10.69, 28.38], [1.02, 3.98, 28.72], [7.15, 11.27, 1.95], [5.11, 10.69, 28.38], [5.11, 3.98, 28.72], [3.06, 8.68, 0.65], [3.06, 2.18, 0.86], [1.02, 6.67, 1.2], [1.02, 0.28, 1.24], [3.06, 4.71, 1.86], [3.06, 8.88, 27.26], [3.06, 2.26, 27.37], [3.06, 12.73, 28.6], [3.06, 6.12, 28.77], [7.15, 8.68, 0.65], [7.15, 2.18, 0.86], [5.11, 6.67, 1.2], [5.11, 0.28, 1.24], [7.15, 4.71, 1.86], [7.15, 8.88, 27.26], [7.15, 2.26, 27.37], [7.15, 12.73, 28.6], [7.15, 6.12, 28.77], [3.06, 7.35, 3.22], [3.07, 3.5, 4.55], [3.06, 12.52, 5.8], [3.06, 8.63, 7.12], [3.06, 4.76, 8.44], [3.06, 0.86, 9.7], [3.06, 9.92, 10.93], [3.06, 5.99, 12.43], [3.06, 2.19, 13.82], [3.03, 8.96, 14.13], [1.02, 1.68, 16.5], [1.02, 5.6, 17.78], [1.02, 9.45, 19.1], [1.02, 0.41, 20.34], [1.02, 4.3, 21.67], [1.02, 8.16, 22.98], [1.02, 12.05, 24.24], [1.02, 2.98, 25.48], [1.02, 6.9, 26.94], [7.15, 7.35, 3.22], [7.15, 3.5, 4.55], [7.15, 12.52, 5.8], [7.15, 8.63, 7.12], [7.15, 4.76, 8.44], [7.15, 0.86, 9.7], [7.15, 9.92, 10.93], [7.16, 5.99, 12.43], [7.16, 2.19, 13.82], [7.19, 8.96, 14.13], [5.11, 1.7, 16.51], [5.11, 5.62, 17.76], [5.11, 9.45, 19.09], [5.11, 0.42, 20.36], [5.11, 4.29, 21.67], [5.11, 8.16, 22.98], [5.11, 12.05, 24.24], [5.11, 2.98, 25.48], [5.11, 6.9, 26.94], [1.02, 9.31, 2.44], [1.02, 2.91, 2.51], [3.06, 0.91, 3.26], [1.02, 11.9, 3.86], [1.02, 5.42, 3.86], [3.06, 9.94, 4.5], [1.02, 8.0, 5.16], [1.02, 1.55, 5.17], [3.06, 6.06, 5.83], [1.02, 10.58, 6.45], [1.02, 4.13, 6.48], [3.07, 2.18, 7.13], [1.02, 0.24, 7.75], [1.02, 6.69, 7.76], [3.07, 11.22, 8.39], [1.02, 9.26, 9.06], [1.02, 2.82, 9.09], [3.06, 7.32, 9.78], [1.02, 11.86, 10.32], [1.02, 5.44, 10.39], [3.07, 3.4, 11.03], [1.02, 1.45, 11.7], [1.02, 8.02, 11.8], [3.07, 12.42, 12.36], [1.02, 3.97, 12.68], [1.02, 10.65, 12.79], [1.02, 0.07, 14.12], [1.02, 4.3, 15.19], [1.02, 10.74, 15.45], [3.04, 6.28, 15.76], [3.06, 12.63, 15.84], [1.02, 8.24, 16.43], [3.06, 3.65, 16.98], [3.1, 10.07, 17.04], [1.02, 12.05, 17.83], [3.06, 1.05, 18.41], [3.07, 7.55, 18.37], [1.02, 3.01, 19.04], [3.07, 4.95, 19.7], [3.07, 11.39, 19.7], [1.02, 6.88, 20.37], [3.06, 2.36, 20.99], [3.06, 8.81, 21.02], [1.02, 10.74, 21.67], [3.07, 12.68, 22.29], [3.06, 6.23, 22.3], [1.02, 1.7, 22.93], [3.06, 3.65, 23.61], [3.06, 10.1, 23.63], [1.02, 5.58, 24.31], [3.07, 1.04, 24.87], [3.07, 7.47, 24.93], [1.02, 9.49, 25.58], [3.06, 11.41, 26.22], [3.06, 4.87, 26.33], [1.02, 0.45, 26.89], [5.11, 9.31, 2.44], [5.11, 2.92, 2.51], [7.15, 0.91, 3.26], [5.11, 11.9, 3.86], [5.11, 5.42, 3.86], [7.15, 9.94, 4.5], [5.11, 8.0, 5.16], [5.11, 1.55, 5.17], [7.15, 6.06, 5.83], [5.11, 10.57, 6.45], [5.11, 4.13, 6.48], [7.15, 2.18, 7.13], [5.11, 0.25, 7.75], [5.11, 6.7, 7.76], [7.15, 11.22, 8.39], [5.11, 9.26, 9.06], [5.11, 2.82, 9.09], [7.15, 7.32, 9.78], [5.11, 11.86, 10.35], [5.11, 5.44, 10.4], [7.15, 3.4, 11.03], [5.11, 1.48, 11.67], [5.11, 8.04, 11.79], [7.14, 12.42, 12.36], [5.11, 4.0, 12.69], [5.11, 10.62, 12.86], [5.11, 0.17, 14.06], [5.11, 6.86, 14.23], [5.11, 4.28, 15.2], [5.11, 8.35, 16.39], [7.17, 6.28, 15.76], [7.16, 12.63, 15.84], [7.15, 3.65, 16.98], [7.12, 10.07, 17.04], [5.11, 11.98, 17.69], [7.16, 1.05, 18.41], [7.15, 7.55, 18.38], [5.11, 3.02, 19.04], [7.15, 4.95, 19.7], [7.14, 11.39, 19.7], [5.11, 6.88, 20.36], [7.15, 2.36, 20.99], [7.16, 8.81, 21.02], [5.11, 10.75, 21.66], [7.15, 12.68, 22.29], [7.15, 6.23, 22.3], [5.11, 1.7, 22.93], [7.15, 3.65, 23.61], [7.15, 10.1, 23.63], [5.11, 5.58, 24.31], [7.15, 1.04, 24.87], [7.15, 7.47, 24.93], [5.11, 9.49, 25.58], [7.15, 11.41, 26.22], [7.15, 4.87, 26.33], [5.11, 0.45, 26.89], [1.02, 6.83, 14.24]], "top_of_the_easiest_route_A": [[3.06, 11.27, 1.95], [1.02, 10.69, 28.38], [1.02, 3.98, 28.72], [7.15, 11.27, 1.95], [5.11, 10.69, 28.38], [5.11, 3.98, 28.72], [3.06, 8.68, 0.65], [3.06, 2.18, 0.86], [1.02, 6.67, 1.2], [1.02, 0.28, 1.24], [3.06, 4.71, 1.86], [3.06, 8.88, 27.26], [3.06, 2.26, 27.37], [3.06, 12.73, 28.6], [3.06, 6.12, 28.77], [7.15, 8.68, 0.65], [7.15, 2.18, 0.86], [5.11, 6.67, 1.2], [5.11, 0.28, 1.24], [7.15, 4.71, 1.86], [7.15, 8.88, 27.26], [7.15, 2.26, 27.37], [7.15, 12.73, 28.6], [7.15, 6.12, 28.77], [3.07, 7.35, 3.22], [3.07, 3.5, 4.55], [3.07, 12.52, 5.8], [3.07, 8.63, 7.12], [3.07, 4.74, 8.44], [3.07, 0.84, 9.72], [3.07, 9.91, 10.93], [3.07, 5.96, 12.37], [3.08, 2.16, 13.83], [3.11, 8.77, 14.04], [1.03, 1.72, 16.53], [1.01, 5.59, 17.78], [1.02, 9.48, 19.01], [1.02, 0.43, 20.36], [1.02, 4.31, 21.67], [1.02, 8.17, 22.97], [1.02, 12.05, 24.24], [1.02, 2.98, 25.48], [1.02, 6.91, 26.94], [7.15, 7.35, 3.22], [7.15, 3.5, 4.55], [7.15, 12.52, 5.81], [7.16, 8.63, 7.12], [7.15, 4.75, 8.44], [7.15, 0.84, 9.71], [7.16, 9.92, 10.96], [7.15, 5.97, 12.36], [7.14, 2.2, 13.81], [7.12, 8.94, 14.15], [5.09, 1.72, 16.53], [5.11, 5.6, 17.78], [5.09, 9.47, 19.04], [5.1, 0.43, 20.36], [5.1, 4.31, 21.68], [5.1, 8.17, 22.97], [5.11, 12.05, 24.24], [5.11, 2.98, 25.48], [5.11, 6.91, 26.94], [1.02, 9.31, 2.44], [1.02, 2.91, 2.51], [3.07, 0.91, 3.26], [1.02, 11.9, 3.86], [1.02, 5.42, 3.86], [3.07, 9.93, 4.5], [1.02, 8.0, 5.16], [1.02, 1.54, 5.17], [3.07, 6.06, 5.82], [1.02, 10.57, 6.45], [1.02, 4.12, 6.48], [3.07, 2.17, 7.14], [1.03, 0.23, 7.76], [1.02, 6.69, 7.76], [3.07, 11.21, 8.39], [1.02, 9.25, 9.07], [1.03, 2.8, 9.09], [3.07, 7.32, 9.75], [1.03, 11.84, 10.37], [1.02, 5.42, 10.37], [3.07, 3.38, 11.04], [1.03, 1.46, 11.7], [1.02, 8.02, 11.77], [3.06, 12.43, 12.35], [1.02, 3.98, 12.7], [1.08, 10.6, 12.94], [0.99, 0.14, 14.11], [1.0, 6.77, 14.17], [1.01, 4.25, 15.22], [2.03, 10.47, 16.05], [3.05, 6.23, 15.75], [0.97, 8.15, 16.4], [3.06, 3.65, 17.01], [0.98, 12.1, 17.79], [3.05, 1.07, 18.42], [3.05, 7.56, 18.32], [1.02, 3.02, 19.07], [3.06, 4.97, 19.71], [3.05, 11.41, 19.7], [1.02, 6.9, 20.36], [3.06, 2.37, 21.01], [3.06, 8.83, 20.98], [1.02, 10.75, 21.64], [3.06, 12.68, 22.29], [3.06, 6.24, 22.3], [1.02, 1.71, 22.94], [3.06, 3.66, 23.61], [3.06, 10.1, 23.62], [1.02, 5.59, 24.31], [3.06, 1.04, 24.87], [3.06, 7.48, 24.92], [1.02, 9.5, 25.58], [3.06, 11.41, 26.22], [3.06, 4.87, 26.33], [1.02, 0.45, 26.89], [5.11, 9.31, 2.44], [5.11, 2.91, 2.51], [7.15, 0.91, 3.26], [5.11, 11.9, 3.86], [5.11, 5.42, 3.86], [7.15, 9.93, 4.5], [5.11, 8.0, 5.16], [5.11, 1.54, 5.17], [7.15, 6.06, 5.83], [5.11, 10.57, 6.45], [5.11, 4.12, 6.49], [7.15, 2.17, 7.13], [5.11, 0.23, 7.76], [5.11, 6.69, 7.76], [7.16, 11.21, 8.4], [5.12, 9.26, 9.07], [5.11, 2.8, 9.09], [7.16, 7.32, 9.76], [5.11, 11.85, 10.34], [5.11, 5.42, 10.37], [7.15, 3.39, 11.03], [5.11, 1.44, 11.72], [5.11, 8.01, 11.76], [7.18, 12.39, 12.43], [5.11, 3.98, 12.7], [5.08, 10.64, 12.85], [5.17, 0.06, 14.18], [5.13, 6.74, 14.19], [5.11, 4.24, 15.22], [4.82, 10.68, 15.58], [7.15, 6.26, 15.78], [7.13, 12.64, 15.84], [5.11, 8.18, 16.41], [7.15, 3.64, 17.01], [7.16, 10.09, 16.98], [5.1, 12.08, 17.82], [7.14, 1.09, 18.43], [7.14, 7.55, 18.39], [5.1, 3.03, 19.07], [7.14, 4.96, 19.71], [7.14, 11.4, 19.7], [5.1, 6.9, 20.36], [7.15, 2.37, 21.01], [7.15, 8.82, 21.0], [5.1, 10.75, 21.65], [7.15, 12.68, 22.29], [7.15, 6.25, 22.29], [5.11, 1.71, 22.94], [7.15, 3.66, 23.61], [7.15, 10.1, 23.61], [5.11, 5.59, 24.31], [7.15, 1.04, 24.87], [7.15, 7.48, 24.92], [5.11, 9.5, 25.58], [7.15, 11.41, 26.22], [7.15, 4.87, 26.33], [5.11, 0.45, 26.89], [3.1, 12.85, 15.91]]}, "run_times": ["search for forms and paths on the learned potential PET-MAD, 2 runs (175 atoms): 47 to 3,120 s each on 16 vCPUs (AMD EPYC).", "r²SCAN relaxations of forms, paths and saddles in the DFT code, 20 runs (175 atoms): 10 to 136 s each on one H100.", "force constants on the learned potential PET-MAD, from which DFT's optimiser starts, 18 runs (175 atoms): 58 to 616 s each on 8 vCPUs (AMD EPYC, AMD EPYC 9755, Intel Xeon).", "search for forms and paths on the learned potential PET-MAD, 13 runs (107 to 175 atoms): 2 to 444 s each on 8 vCPUs (AMD EPYC, AMD EPYC 9755, Intel Xeon).", "r²SCAN single point, with a search for lower electronic states, in the DFT code, 16 runs (175 atoms): 36 to 46 s each on one H100.", "PBEsol stresses of the perfect crystal, for its lattice, in the DFT code (4 atoms): 5 s on 16 vCPUs (AMD EPYC).", "PBEsol single point, with a search for lower electronic states, in the DFT code, 6 runs (175 atoms): 20 to 24 s each on one H100.", "RPBE stresses of the perfect crystal, for its lattice, in the DFT code (4 atoms): 5 s on 16 vCPUs (AMD EPYC).", "RPBE single point, with a search for lower electronic states, in the DFT code, 6 runs (175 atoms): 20 to 28 s each on one H100.", "r²SCAN single point, with a search for lower electronic states, in the DFT code (176 atoms): 498 s on 16 vCPUs (Intel Xeon).", "PBEsol single point, with a search for lower electronic states, in the DFT code (176 atoms): 22 s on one H200.", "RPBE single point, with a search for lower electronic states, in the DFT code (176 atoms): 19 s on one H200.", "r²SCAN relaxations of forms, paths and saddles in the DFT code, 15 runs (107 atoms): 155 to 383 s each on 8 vCPUs (AMD EPYC 9755).", "r²SCAN single point, with a search for lower electronic states, in the DFT code, 12 runs (107 to 108 atoms): 246 to 373 s each on 8 vCPUs (AMD EPYC 9755, Intel Xeon).", "PBEsol single point, with a search for lower electronic states, in the DFT code, 5 runs (107 to 108 atoms): 85 to 96 s each on 8 vCPUs (AMD EPYC, AMD EPYC 9755).", "RPBE single point, with a search for lower electronic states, in the DFT code, 5 runs (107 to 108 atoms): 90 to 120 s each on 8 vCPUs (AMD EPYC, AMD EPYC 9755)."]}